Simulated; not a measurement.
{"formula": "BaAu2Al", "space_group": "Pnma", "property": "orbital make-up of the electronic states", "method": {"name": "r²SCAN, with Löwdin's projections of the states", "program": "our DFT code", "known_error": "In our tests on 61 crystals, our DFT code and VASP agreed within 0.05 eV on a centre and 1 point on a share nine times in ten, but another choice of orbitals often changes a share by 10 to 60% of itself, and typically moves a centre by 0.1 eV, or by 0.3 for an early metal's d and 0.7 for a metal's p."}, "notes": ["Our DFT code projects the states on free atoms' orbitals, made orthogonal by Löwdin's method, and our own script averages over energy, so counts and shares are approximate.", "A shell's centre is the mean energy of the middle 80% of its filled states, over all its element's atoms, and its marks are the means around their 10% and 90% points. Its count includes its share of the bonds, so a formally empty shell has one too.", "Energies are from the Fermi level, and states are counted down to −12 eV, or −17 for Ba 5p and Al 3p. A shell may have gaps between its marks, so its centre is a mean and needn't be a level. Weight in a distant band can pull a mark far out, and the centre too.", "Densities of states are of both spins, and are converged to about 5%, except beside narrow peaks and in dips. Those at the Fermi level are averaged over about 0.1 eV, so beside a steep edge they take in its tail.", "The rest of the states lies in shells that aren't named, such as most elements' outer s, or in no orbital, as between the atoms. Most metals' empty p shells aren't projected on, so their neighbours' counts and shares take in part of that weight.", "The empty d shell of Ba is projected on for the shares, and not for the counts.", "The d shell of Ba is wide enough to take in part of the neighbours' states, so its weight at the Fermi level can be too high.", "These states are calculated without spin–orbit coupling, which would split Au 5d and Ba 5p."], "values": {"filled_shells": {"Ba 5p": {"electrons_per_atom": 6.0, "centre_eV": -13.88, "lower_mark_eV": -14.1, "upper_mark_eV": -13.4}, "Au 5d": {"electrons_per_atom": 9.7, "centre_eV": -4.94, "lower_mark_eV": -6.0, "upper_mark_eV": -4.0}, "Al 3p": {"electrons_per_atom": 2.6, "centre_eV": -3.22, "lower_mark_eV": -6.9, "upper_mark_eV": -0.3}}, "states_at_the_fermi_level_per_eV_per_atom": 0.44, "mean_states_per_eV_per_atom_in_ranges_from_the_fermi_level": {"−1.5 to 0 eV": 0.36, "−0.3 to 0 eV": 0.46, "0 to 0.3 eV": 0.45, "0 to 1.5 eV": 0.54}, "shares_at_the_fermi_level_percent": {"Ba 5d": 31, "Al 3p": 31, "Au 5d": 7, "the rest": 31}, "states_at_the_fermi_level_per_eV_per_atom_of_its_element": {"Ba 5d": 0.55, "Au 5d": 0.063, "Al 3p": 0.54}}, "structure": {"cell": {"a": 7.766, "b": 4.652, "c": 11.054}, "sites": [["Ba", "4c", 0.1462, 0.25, 0.129], ["Au", "4c", 0.1592, 0.25, 0.7992], ["Au", "4c", 0.1829, 0.25, 0.4266], ["Al", "4c", 0.4714, 0.25, 0.894]], "relaxed_in": "r²SCAN", "starting_structure": "a guess, made by putting other elements into another crystal's structure, and relaxing or resizing it with learned potentials"}, "ground_state": {"method": "r²SCAN", "program": "our DFT code", "energy_above_hull_meV_per_atom": 2, "magnetic_order": "none"}, "notes_on_the_results": {"notes": ["Within 1.5 eV of the Fermi level the density of states, per eV and atom and averaged over about 0.1 eV, is highest (0.68) at +1.25 eV. Within 1.5 eV of the Fermi level it is lowest (0.18) at −0.70 eV."]}, "run_times": {"this_property": ["Our DFT code, r²SCAN single point with density of states, 2 runs (16 atoms, 160 k-points, 756-point k-mesh for the density of states): 63 to 65 s each on 16 vCPUs (AMD EPYC).", "Of these, the runs added for the analysis of the shells (methods run: r²SCAN) used 17 vCPU-minutes.", "Of these, the runs added for the analysis of the Fermi level (methods run: r²SCAN) used 17 vCPU-minutes.", "A calculation may also rest on runs that weren't added for it."]}}